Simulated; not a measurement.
{"property": "local vibrational modes of a defect", "host": "4H-SiC", "formula": "SiC", "defect": "F on a site of C paired with Mg on a site of Si", "symbol": "F_C–Mg_Si", "charge": "-1", "space_group_of_the_host": "P6_3mc", "series": ["Local modes of F on a site of C paired with another defect, in 4H-SiC", "Local modes of F_C–Mg_Si in 4H-SiC, by charge", "Local modes of F_C–Mg_Si(-1) across hosts"], "method": "Every value is calculated by DFT, and not measured, in the plane-wave PAW program VASP 6.6.1, and is in the meta-GGA r²SCAN unless it's under another method's name. The cell has 96 sites, on the lattice of r²SCAN in our DFT code, with one mean-value k-point, a cutoff of 500 eV and the PAW files C_GW_new, F_GW_new, Mg and Si. Its charge has a uniform background, and its forces no correction for that. Each run began with a rough one in PBEsol, from neutral atoms, whose mismatch in charge can set off a BRMIX warning there. The form and spin that it starts from were the lowest at this charge in HSE06, in a search of many sites, shapes and spins in our DFT code, on an earlier build, in which this charge is stable for some Fermi levels. That leaves out states whose carrier spreads into the host's bands. Such a search misses a lower form in about 4% of cases. r²SCAN relaxed that start, and moved the light atom (F#1) by ±0.02 Å along three axes. The other force constants began as the perfect supercell's in r²SCAN, with guessed springs for new bonds. Those that a local mode needs were then calculated, by further moves along it, until at least 95% of it lay along calculated moves. That analysis is by our own code. To compare methods, the screened hybrid HSE06 and the GGAs PBEsol and RPBE were each set to relax the defect in that cell, and to move one light atom there along its stiffest axis. All keep that one lattice. Each method's own would change its values. There is no dispersion term, spin–orbit coupling, temperature or zero-point expansion of the lattice.", "lab_check": "For modes of heavier atoms, r²SCAN passed a check against 45 measured lines in semiconductors, with none in an oxide. It found no mode for one. Its harmonic values of the rest were 2.0% off on average and 9% at worst, and its changes between defects in one host were 8% off, with the right sign in 269 of the 270 that were over 3%. HSE06 was about 2% off, and PBEsol and RPBE 3 to 4% too low. Over both H and heavier atoms, 45 isotope shifts were 4.6% off. Most of the measured lines were read in abstracts, reviews and tables, and no mode in a gap of the host's bands was among them.", "known_error": "In 95 defects in oxides, nitrides and other crystals with wide gaps, a cell of about twice this size changed local modes by 0.5% on average and 2.6% at most, but for one that relaxed otherwise. A 2×2×2 k-mesh changed those of about 120 defects by 0.2% on average and 3% at most. Harder PAW files at 950 eV changed 115 defects' modes by 0.5% on average and 7% at most. Moving every atom changed three defects' by at most 0.2%. A mode near a band's edge can count as local in one cell and not in another, and one can be missed if it's weakly localised, above all in a gap, or if it lies mostly on a displaced neighbour. Under 1,000 cm⁻¹ HSE06's values, which come from its forces, are now and then rough. ", "definitions": "A local mode here lies outside the perfect crystal's phonon bands (over 1% above their top, or in a gap and 2.5% clear of them), and has at least 30% of its kinetic energy on the light atoms and their neighbours. The defect's other atoms may have modes of their own, which are given apart, and only where they were calculated and lie over 2% above the bands. The point group is that of the atoms within about 3 Å of the defect, to 0.05 Å. Modes that it makes degenerate are given as one, at their mean, since the cell's shape and its k-points can split them, and can lower the point group too. Wavenumbers are harmonic unless they're called anharmonic, and are for each element's commonest isotope. Whether a mode shows in infrared absorption or Raman scattering isn't calculated. A light atom's force constants and own wavenumbers are with every other atom held, along its three principal axes, and aren't lines of a spectrum. Its quartiles are those of the wavenumbers among which its kinetic energy along that axis is shared once all atoms move. Inside the host's bands these are rough, since they rest mostly on the perfect crystal's force constants, and are no sharp lines. A small v is a vacancy.", "structure_in_r²SCAN": {"shape": "One F lies 0.83 Å from a 4-fold site of C, with 1 Si at 1.64 Å and 1 Mg at 1.90 Å. One Mg lies on a 4-fold site of Si, with 1 F at 1.90 Å and 3 C at 2.05 to 2.06 Å. Those two atoms are 1.90 Å apart.", "point_group": "Cs", "atoms_Å": {"F#1": "0.000 0.000 0.000", "Si#2": "0.335 -0.202 -1.591", "Mg#3": "-1.179 0.665 1.329"}, "largest_force_left_eV/Å": 0.009}, "electrons_in_r²SCAN": {"net_spin_μB": 0, "least_gap_within_one_spin_at_the_k_point_eV": 2.45, "energies_of_other_net_spins_above_it_unrelaxed_eV": {"2 μB": 2.11}}, "top_of_the_host's_phonon_bands_in_r²SCAN": "956 cm⁻¹, from the force constants of a perfect cell of 160 sites. Those lack the long-range field of the longest longitudinal optical waves, which may lie higher, or in a gap. Without that field a gap among the optical bands can also close, and a mode in it then isn't listed.", "local_modes": "In r²SCAN none was found about F#1, whose motion is shared among the host's own modes, or only weakly localised.", "light_atoms_in_r²SCAN": [{"atom": "F#1", "neighbours_Å": {"Si#2": 1.639, "Mg#3": 1.897}, "angle_between_them_°": 148, "principal_axes": [{"axis": "-0.23 0.14 0.96", "force_constant_eV/Å²": 30.3, "own_wavenumber_cm⁻¹": 658, "quartiles_cm⁻¹": [390, 750, 790]}, {"axis": "0.84 -0.48 0.27", "force_constant_eV/Å²": 6.22, "own_wavenumber_cm⁻¹": 298, "quartiles_cm⁻¹": [210, 260, 350]}, {"axis": "-0.50 -0.87 0.00", "force_constant_eV/Å²": 3.56, "own_wavenumber_cm⁻¹": 226, "quartiles_cm⁻¹": [170, 170, 210]}]}], "own_wavenumber_of_F#1_along_its_stiffest_axis": {"by_method_cm⁻¹": {"r²SCAN": 658, "HSE06": 653, "PBEsol": 617, "RPBE": 615}, "methods'_range_as_%_of_their_mean": 6.7}, "bonds_by_method_Å": {"F#1–Si#2": {"r²SCAN": 1.639, "HSE06": 1.637, "PBEsol": 1.658, "RPBE": 1.663}}, "host_crystal": {"primitive_cell_Å": ["3.0779 0.0000 0.0000", "-1.5390 2.6655 0.0000", "0.0000 0.0000 10.0772"], "supercell_matrices": {"96 sites": [[4, 2, 0], [-2, 2, 0], [1, 2, 1]]}}, "run_times": ["r²SCAN relaxation, force constants and local modes, in VASP, in the small cell (96 atoms): 1,224 s on 16 vCPUs (AMD EPYC).", "HSE06 relaxation and displacements, in VASP, in the small cell (96 atoms): 625 s on 32 vCPUs (Intel Xeon).", "PBEsol relaxation and displacements, in VASP, in the small cell (96 atoms): 347 s on 16 vCPUs (AMD EPYC).", "RPBE relaxation and displacements, in VASP, in the small cell (96 atoms): 184 s on 16 vCPUs (AMD EPYC).", "r²SCAN single point at another spin, in VASP, in the small cell (96 atoms): 183 s on 16 vCPUs (Intel Xeon)."]}